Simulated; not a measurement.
{"series": "Reactions of Ru(cyclo[CHCHCHCHN])(EtCp), by its C–H, at models of a dielectric's sites", "what_changes": "the site", "about": "These values are gathered from the members' own records, and the series may have further members that aren't given here. A pair of members is compared in the methods that have both. The methods disagree on it if two put it in opposite orders, each by more than any stated margin, and it's otherwise too close to tell if one is within that margin. Signs are counted likewise. A percentage is null where the mean size is within the margin. Agreement between methods doesn't show that they're right.", "quantities": [{"quantity": "the reaction's enthalpy at 298 K, in kJ/mol", "methods_and_checks": ["Single points in def2-TZVPD in PySCF, on ωB97X-D3(BJ) structures (or in a few cases ωB97X-V's) that the learned potential OrbMol-v2 proposed, with harmonic thermal terms. Each is one reaction of free molecules in the gas, which was listed by rule, and the pair may react faster in another way. Against measurements on small molecules, ωB97M-V missed three of our five marks. Its reaction enthalpies are off by 7 kJ/mol on average (8%) in 27 cases with no transition metal, which passed, and by 20 (24%) in 14 with one, which missed. Its 16 rates of abstraction are off threefold on average, which passed. Its 12 other rates are off twentyfold, and their changes between like cases by 106%, which missed. The worst are its only two of transition metals: Ti(NMe2)4 with NH3 is ten million times too slow, for no known reason, and Fe(CO)4 with H2, which changes spin, 20,000 times too fast. Its 20 activation energies are off by 7 kJ/mol (42%), which missed. In that order CCSD(T), which lacks that Ti case, is off by 6%, 16%, elevenfold, eightfold and 21%. Four more cases have no calculated rate. Nearly all the rates are of silanes and germanes, and none is of Mo, W, Ru, Rh or Ir, nor of an exchange between centres, a silylation, an addition to an oxo or a transfer of O. The second reactant is a small molecule that stands for one site of a surface, and its other groups only cap the bonds that would go on into the solid. It's free in the gas, so it lacks the solid's stiffness, crowding and neighbouring sites, and a cap that bends round and binds can set a value or a trend. Each molecule is taken as a monomer, though some dimerise, as many of Al's do. No site's model was checked against a measurement on a surface. So a small difference between two sites may be chance."], "members": [{"member": "a non-bridging oxygen, which is an Si–O radical (silica, as Si(O)(OSiH3)3): Ru(cyclo[CHCHCHCHN])(EtCp) + Si(O)(OSiH3)3 → Ru(cyclo[C(CH2CH2)CHCHCHCH])(cyclo[CHCHCHCHN]) + Si(OH)(OSiH3)3 (EtCp is ethylcyclopentadienyl, C7H9)", "note": "Its own record has doubts.", "ωB97M-V": -83.4, "PW6B95-D3(BJ)": -78.9, "PBE0-D3(BJ)": -84.4, "r²SCAN-D4": -87.6}, {"member": "a non-bridging oxygen, which is an Si–O radical (silica, as Si(O)(OSiH3)3): Ru(cyclo[CHCHCHCHN])(EtCp) + Si(O)(OSiH3)3 → Ru(cyclo[C(CHCH3)CHCHCHCH])(cyclo[CHCHCHCHN]) + Si(OH)(OSiH3)3 (EtCp is ethylcyclopentadienyl, C7H9)", "ωB97M-V": -125.8, "PW6B95-D3(BJ)": -128.8, "PBE0-D3(BJ)": -130.8, "r²SCAN-D4": -137.5}], "agreement": {"margin": 4.0, "all methods": {"on_each_member's_sign": {"agree": 2, "disagree": 0}, "on_each_pair's_order": {"agree": 1, "disagree": 0}}, "PW6B95-D3(BJ) against ωB97M-V": {"on_each_member's_sign": {"agree": 2, "disagree": 0}, "on_each_pair's_order": {"agree": 1, "disagree": 0}, "mean_difference": 0.75, "mean_absolute_difference_as_percent_of_the_mean_size": 3.6, "mean_absolute_difference_in_changes_between_members_as_percent_of_their_mean_size": 17.7}, "PBE0-D3(BJ) against ωB97M-V": {"on_each_member's_sign": {"agree": 2, "disagree": 0}, "on_each_pair's_order": {"agree": 1, "disagree": 0}, "mean_difference": -3.0, "mean_absolute_difference_as_percent_of_the_mean_size": 2.9, "mean_absolute_difference_in_changes_between_members_as_percent_of_their_mean_size": 9.4}, "r²SCAN-D4 against ωB97M-V": {"on_each_member's_sign": {"agree": 2, "disagree": 0}, "on_each_pair's_order": {"agree": 1, "disagree": 0}, "mean_difference": -7.95, "mean_absolute_difference_as_percent_of_the_mean_size": 7.6, "mean_absolute_difference_in_changes_between_members_as_percent_of_their_mean_size": 17.7}}}]}